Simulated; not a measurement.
{"property": "nucleation of a metal on a surface: a small cluster, flat against heaped", "metal": "Cu", "atoms": 4, "substrate": "bare TiC(100)", "series": ["Cu clusters on bare TiC(100), by the number of atoms", "Clusters of 4 atoms on bare TiC(100), by the metal", "Clusters of 4 Cu atoms, by the substrate"], "slab": "The slab was cut from the bulk crystal, with 4 atomic layers. The lowest 2 are held at the bulk's places. Its cell has 104 atoms. ", "method": "Plane-wave PAW DFT, with a dipole correction, a 3×3 k-mesh and 0.15 eV of Gaussian smearing, from which the energies are extrapolated to none. r²SCAN+rVV10 (cutoff 450 eV) chose the structures. RPBE (420 eV) and PBEsol (420 eV) relaxed those again wherever they give a value, with no wider search. All are on r²SCAN+rVV10's lattice. In the DFT code each final energy had a search for lower electronic states with collinear spins, which doesn't try every magnetic order. There is no spin–orbit, zero-point or thermal term, and no vibrations were calculated. The free atom is in each method's lowest state, which needn't be the real atom's.", "search": "The learned potentials PET-MAD-S v1.6.0 and PET-OMat-S v1.0.0 (with D3) and a third one relaxed 450 random, grown and altered starts, and any that split or came within 4.3 Å of its periodic image was dropped. r²SCAN+rVV10 at 450 eV on a 2×2 k-mesh shifted off Γ began to relax 12 of their low structures, and went on with 2, of which 2 had the full settings. A potential also chose some of the relaxations' steps, but every structure here ends on DFT's own forces (at most 0.06 eV/Å, or 0.08 in the other relaxed methods).", "definitions": "A cluster is heaped if an atom sits on top of others, or stands over 1.2 Å above one and clearly further from the slab, so an upright one counts. Any other is called flat, and can be tilted, puckered or even three-dimensional. Either may be a saddle. One under which a bond of the slab has parted counts apart, as reacted. Reactions, alloying and defects weren't searched for. But for their difference, the energies are of the lower of flat and heaped, and a positive binding is a gain.", "known_errors": "This method missed our own marks against measurements. In r²SCAN+rVV10, dimers' binding on metals had a median error of 47% (0.09 eV; always guessing the measured median gives 34%), too strong in 6 of 14, with the right sign in 10 of 11 changes over 0.1 eV. Lone atoms' binding, nearly all on metals, had a median error of 26% (0.53 eV; always guessing the measured median gives 15%), too strong in 21 of 26, with the right sign in 48 of 62 changes over 0.1 eV. Whether the flat cluster of six is the lower gave the observed wetting in 50 of 59 pairs, and wrongly said 'wets' in 9 and 'does not wet' in 0, while guessing that metals alone are wetted gets 50. No nitride, silica or passivated face was among these. A search of twice the effort from another seed, on 25 random pairs of this sort, ended over 0.1 eV lower for 8 of 129 structures and as much higher for 1 (by at most 1.2 eV, or 11% of that one's binding against free atoms). It found 6 forms that the first hadn't, and missed 3. With a denser mesh (and a metal one layer thicker) or a wider sheet, the binding per atom of 12 clusters of four against free atoms moved by at most 0.09 eV (2%). Heaped less flat moved by at most 0.11 eV (10% of its mean size), but for one case whose new search missed the lowest heap, by 2.0 eV.", "energies_eV": {"heaped less flat, for the whole cluster (positive if flat is lower)": {"r²SCAN+rVV10": 0.51, "RPBE": 0.14, "PBEsol": 0.54}, "binding per atom, against lone adatoms": {"r²SCAN+rVV10": 0.74, "RPBE": 0.61, "PBEsol": 0.75}, "binding of the last atom, against a lone adatom": {"r²SCAN+rVV10": 1.16, "RPBE": 0.87, "PBEsol": 1.17}, "energy per atom over the bulk metal": {"r²SCAN+rVV10": 0.78, "RPBE": 0.63, "PBEsol": 0.7}, "binding per atom, against free atoms": {"r²SCAN+rVV10": 3.36, "RPBE": 2.41, "PBEsol": 3.38}, "binding against two clusters, of 2 and 2 atoms": {"r²SCAN+rVV10": 1.43, "RPBE": 1.22, "PBEsol": 1.56}}, "agreement_on_the_sign": {"heaped less flat, for the whole cluster (positive if flat is lower)": "all 3 methods agree", "binding per atom, against lone adatoms": "all 3 methods agree"}, "structures_in_r²SCAN+rVV10": {"surface_cell_ang": [[11.02, 0.0], [0.0, 11.02]], "flat": {"shape": "planar", "raised_atoms": 0, "distances_between_neighbours_ang": [2.38, 2.38, 2.38, 2.38], "each_atom's_nearest_in_the_slab_ang": ["C 1.91", "C 1.91", "C 1.91", "C 1.91"], "heights_over_the_clean_slab's_highest_atom_but_H_ang": [1.86, 1.85, 1.86, 1.85], "largest_move_of_a_slab_atom_but_H_ang": 0.07, "bader_charge_e": 0.3, "atoms'_Hirshfeld_moments_muB": [0.0, 0.0, 0.0, 0.0], "moment_of_the_cell_muB": 0.0, "work_function_eV": 4.01, "binding_within_the_cluster_lifted_off_and_frozen_eV": 5.93, "binding_of_that_frozen_cluster_to_the_slab_eV": 7.49, "distance_to_its_periodic_image_ang": 7.7, "atoms_from_its_middle_ang": ["Cu -0.33 1.63 0.00", "Cu 1.67 0.33 0.00", "Cu 0.33 -1.63 0.00", "Cu -1.67 -0.33 0.00"], "nearest_slab_atoms_ang": ["C -2.18 -0.44 -1.84", "C 2.18 0.44 -1.84", "C 0.44 -2.18 -1.83", "C -0.44 2.18 -1.83", "Ti 0.00 0.00 -1.99", "Ti 1.73 2.60 -1.96", "Ti -1.73 -2.60 -1.96", "Ti 2.60 -1.73 -1.96", "Ti -2.60 1.73 -1.96", "Ti 4.26 0.86 -1.96", "Ti -4.26 -0.86 -1.96", "Ti -0.86 4.26 -1.96", "Ti 0.86 -4.26 -1.96"]}, "heaped": {"shape": "three-dimensional", "raised_atoms": 1, "distances_between_neighbours_ang": [2.33, 2.38, 2.38, 2.41, 2.41], "each_atom's_nearest_in_the_slab_ang": ["C 1.90", "C 1.87", "C 1.90", "Ti 3.68"], "heights_over_the_clean_slab's_highest_atom_but_H_ang": [1.87, 1.83, 1.87, 3.52], "largest_move_of_a_slab_atom_but_H_ang": 0.07, "bader_charge_e": 0.27, "atoms'_Hirshfeld_moments_muB": [0.0, 0.0, 0.0, 0.0], "moment_of_the_cell_muB": 0.0, "work_function_eV": 3.81, "binding_within_the_cluster_lifted_off_and_frozen_eV": 6.12, "binding_of_that_frozen_cluster_to_the_slab_eV": 6.79, "distance_to_its_periodic_image_ang": 7.7, "atoms_from_its_middle_ang": ["Cu -1.59 -0.77 -0.40", "Cu -0.25 1.22 -0.44", "Cu 1.77 -0.10 -0.41", "Cu 0.07 -0.34 1.25"], "nearest_slab_atoms_ang": ["C -0.32 1.59 -2.28", "C -2.03 -1.04 -2.24", "C 2.27 -0.18 -2.24", "Ti 0.13 -0.65 -2.41", "Ti 1.84 2.01 -2.38", "Ti -2.47 1.14 -2.37", "Ti -1.59 -3.17 -2.38", "Ti 2.68 -2.32 -2.38", "Ti -0.74 3.68 -2.38", "Ti 4.38 0.26 -2.37", "Ti -4.15 -1.45 -2.38"]}}, "lone_adatom": {"binding_against_the_free_atom_eV": {"r²SCAN+rVV10": 2.62, "RPBE": 1.8, "PBEsol": 2.63}, "in_r²SCAN+rVV10": {"each_atom's_nearest_in_the_slab_ang": ["C 1.82"], "heights_over_the_clean_slab's_highest_atom_but_H_ang": [1.84], "largest_move_of_a_slab_atom_but_H_ang": 0.04, "bader_charge_e": 0.19, "atoms'_Hirshfeld_moments_muB": [0.0], "moment_of_the_cell_muB": 0.0, "work_function_eV": 3.9}}, "free_atom's_unpaired_electrons": {"r²SCAN+rVV10": 1.0, "RPBE": 1.0, "PBEsol": 1.0}, "bulk_metal_cohesive_energy_eV": {"r²SCAN+rVV10": 4.14, "RPBE": 3.04, "PBEsol": 4.08}, "clean_slab_in_r²SCAN+rVV10": {"work_function_eV": 4.5}, "other_runs": "Those of the lone adatom, the clean slab and the other references are in this pair's record of two atoms, and each smaller cluster's in its own.", "run_times": ["relaxations with a learned potential, and not DFT, 5 runs (108 atoms): 1 to 15 s each on one shared H100.", "search for a cluster's structures on the learned potential PET-MAD-S v1.6.0 (108 atoms): 515 s on 8 vCPUs (AMD EPYC).", "search for a cluster's structures on the learned potential PET-OMat-S v1.0.0 (108 atoms): 248 s on 8 vCPUs (AMD EPYC).", "r²SCAN+rVV10 points of a first look at a cluster, in the DFT code, 6 runs (108 atoms): 78 to 105 s each on 8 vCPUs (AMD EPYC, Intel Xeon).", "r²SCAN+rVV10 points of a first look at a cluster (first steps chosen on PET-MAD-S v1.6.0, corrected to them), in the DFT code, 3 runs (108 atoms): 101 to 133 s each on 8 vCPUs (AMD EPYC, Intel Xeon).", "r²SCAN+rVV10 points of a first look at a cluster (first steps chosen on PET-OMat-S v1.0.0, corrected to them), in the DFT code, 3 runs (108 atoms): 83 to 118 s each on 8 vCPUs (AMD EPYC, Intel Xeon).", "r²SCAN+rVV10 points that relax a cluster, with the search for lower states, in the DFT code (108 atoms): 279 s on 32 vCPUs (AMD EPYC).", "r²SCAN+rVV10 points that relax a cluster, with the search for lower states (first steps chosen on PET-MAD-S v1.6.0, corrected to them), in the DFT code (108 atoms): 394 s on 32 vCPUs (AMD EPYC).", "RPBE points that relax a cluster, with the search for lower states, in the DFT code (108 atoms): 161 s on 32 vCPUs (AMD EPYC).", "PBEsol points that relax a cluster, with the search for lower states, in the DFT code (108 atoms): 146 s on 32 vCPUs (AMD EPYC).", "r²SCAN+rVV10 single points of a cluster lifted off its slab, with the search for lower states, in the DFT code, 2 runs (4 atoms): 65 to 80 s each on 8 vCPUs (AMD EPYC, Intel Xeon).", "RPBE points that relax a cluster, with the search for lower states (first steps chosen on PET-MAD-S v1.6.0, corrected to them), in the DFT code (108 atoms): 157 s on 32 vCPUs (AMD EPYC).", "PBEsol points that relax a cluster, with the search for lower states (first steps chosen on PET-MAD-S v1.6.0, corrected to them), in the DFT code (108 atoms): 446 s on 32 vCPUs (Intel Xeon)."]}